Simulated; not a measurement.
{"title": "Ordered monolayers of R–PO(OH)₂ (R = phenyl) on bare β-Ga₂O₃(010)", "method": "Plane-wave PAW DFT in VASP 6.6.1, at 0 K with no vibrations. rev-vdW-DF2 relaxed the structures, and r²SCAN+rVV10, optB88-vdW and BEEF-vdW are single points on those. The three vdW-DFs use VASP's recommended PAW datasets at 500 eV, and r²SCAN+rVV10 harder ones at 600 eV. The single points have real-space projectors, a dipole correction and on a metal a finer mesh of k-points than the relaxations. Smearing is Gaussian, of 0.15 eV on a metal and otherwise 0.03, and energies are extrapolated to none. At each density, rigid molecules with extended chains were packed from random starts, the learned potential PET-MAD-S with D3 relaxed and varied the best of those, and DFT relaxed the lowest few. The free molecule is the lowest of up to four conformers, with its chain extended. A second search on the potential began from the lowest arrangements of the heads and their protons that it had found with ethyl tails.", "known_errors": "This kind of calculation missed our marks against measured monolayers, each of which was compared at its measured density, or else at the one with the lowest energy per molecule. For 33 layers the change of work function was off by 0.5 to 0.6 eV (69 to 87%, by the functional), mostly too negative, which is about as poor as guessing one value. Only 8 of those were measured from a clean face, and there rev-vdW-DF2 was off by 0.4 eV (56%). The tilts of 22 were off by 23° (109%), mostly too large. The thicknesses of 13 were off by 18%, and the densities of 18 by 19%, both mostly too small. The energies are unchecked. A second, harder search of 55 random layers found a packing over 0.1 eV lower for 3 of them, by up to 0.3 eV (16%). It moved their changes of work function, which depend strongly on the packing, by about 0.14 eV (12%) on average, and by up to 1.6 eV. Finer k-points moved 16 layers' energies by at most 0.02 eV (0.3% on average). The layer is a perfect crystal with at most three molecules in its cell, on a flat face. So small a cell can space the heads unevenly, which overstates a layer's crowding. A real layer has disordered chains, domains and pinholes, and may rebuild the face, as thiolates do on Cu, Ag and Au by binding adatoms. The search started from the stated form of the head, with acidic protons free to move, so another form may be lower. No barrier to forming the layer, or to its falling apart, was calculated. The energies leave out the entropy that a gas loses on binding, and any solvent, so they don't by themselves say which density forms. ", "face": {"name": "bare β-Ga₂O₃(010)", "made": "The slab was cut from the bulk crystal, with 6 planes, of which the lowest 2 are held. Its back is bare and relaxed. It keeps the lattice constants of r²SCAN+rVV10, and was relaxed again in each layer's own cell.", "known_error": "The values are for the face as it was prepared, unless a doubt says otherwise. "}, "molecule": {"formula": "C₆H₇O₃P", "smiles": "OP(=O)(O)c1ccccc1", "R": "phenyl"}, "equation": "R–PO(OH)₂ → RPO₃H* + H*", "notation": "* marks what is on the face, and a negative energy is downhill from the clean face and the gas. The H* is on one of the face's anions. A tilt is from the face's normal, and the thickness runs from the clean face's highest atom to each molecule's highest, both other than H, and is averaged over the cell's molecules. The change of work function is that of the vacuum level over the face, against that under the slab. It leaves out band bending.", "layers": [{"molecules_per_nm²": 4.37, "area_per_molecule_Å²": 22.9, "molecules_in_the_cell": 3, "k_points": "2×3", "energy_of_the_equation_per_molecule_eV": {"rev-vdW-DF2": -3.42, "r²SCAN+rVV10": -3.82, "optB88-vdW": -3.71}, "energy_per_area_in_rev-vdW-DF2_eV_per_nm²": -14.9, "tilt_of_each_tail_degrees": [17, 15, 24], "thickness_Å": 6.7, "each_molecule's_bonds_to_the_face_Å": ["O–Ga 2.00", "O–Ga 1.85, O–Ga 1.88", "O–Ga 1.88"], "packings_relaxed_with_the_potential": 460, "DFT's_other_packings_above_it_eV_per_molecule": [0.02, 0.03], "notes_on_the_results": {"doubts": ["Protons moved as it relaxed. In each cell the molecules have given 4 to the face, where by the equation they give 3. The values are of the relaxed structure."]}}, {"molecules_per_nm²": 2.91, "area_per_molecule_Å²": 34.4, "molecules_in_the_cell": 2, "k_points": "2×3", "energy_of_the_equation_per_molecule_eV": {"rev-vdW-DF2": -4.02, "r²SCAN+rVV10": -4.56, "optB88-vdW": -4.3}, "energy_per_area_in_rev-vdW-DF2_eV_per_nm²": -11.7, "tilt_of_each_tail_degrees": [35, 18], "thickness_Å": 5.8, "each_molecule's_bonds_to_the_face_Å": ["O–Ga 1.90, O–Ga 1.97, O–Ga 2.17", "O–Ga 1.93, O–Ga 1.96"], "packings_relaxed_with_the_potential": 432, "DFT's_other_packings_above_it_eV_per_molecule": [0.0, 0.25], "notes_on_the_results": {"doubts": ["Protons moved as it relaxed. In each cell the molecules have given 4 to the face, where by the equation they give 2. The values are of the relaxed structure.", "One of the face's O has moved by 3.6 Å under the layer, and the values include that change of the face."]}}, {"molecules_per_nm²": 1.46, "area_per_molecule_Å²": 68.7, "molecules_in_the_cell": 1, "k_points": "2×3", "energy_of_the_equation_per_molecule_eV": {"rev-vdW-DF2": -4.44, "r²SCAN+rVV10": -4.97, "optB88-vdW": -4.72}, "energy_per_area_in_rev-vdW-DF2_eV_per_nm²": -6.5, "tilt_of_each_tail_degrees": [80], "thickness_Å": 3.8, "each_molecule's_bonds_to_the_face_Å": ["O–Ga 1.84, O–Ga 1.84"], "packings_relaxed_with_the_potential": 223, "DFT's_other_packings_above_it_eV_per_molecule": [0.03], "notes_on_the_results": {"doubts": ["Protons moved as it relaxed. In each cell the molecules have given 2 to the face, where by the equation they give 1. The values are of the relaxed structure."]}}], "between_the_densities": {"molecules_per_nm²_with_the_lowest_energy_per_molecule": {"rev-vdW-DF2": 1.46, "r²SCAN+rVV10": 1.46, "optB88-vdW": 1.46, "BEEF-vdW": 1.46}, "one_density_is_within_0.05_eV_of_the_lowest_in_every_method": true, "energy_of_each_added_molecule_eV": {"from 1.46 to 2.91 per nm²": {"rev-vdW-DF2": -3.6, "r²SCAN+rVV10": -4.2, "optB88-vdW": -3.9, "BEEF-vdW": -2.9}, "from 2.91 to 4.37 per nm²": {"r²SCAN+rVV10": -2.3}}, "note": "An added molecule's energy is a small difference between two layers, which magnifies their errors several times."}, "structure_of_one_layer": {"molecules_per_nm²": 4.37, "cell_Å": [[2.884, 11.854, 0.0], [-5.797, 0.0, 0.0], [0.0, 0.0, 36.0]], "atoms_Å": ["Ga -2.88 7.38 1.37 held", "Ga -0.05 4.48 1.37 held", "Ga 1.46 10.06 1.40 held", "Ga -4.38 1.80 1.40 held", "O -1.26 7.88 1.00 held", "O -1.66 3.98 1.00 held", "O 1.37 8.22 1.04 held", "O -4.30 3.64 1.04 held", "O -4.34 0.07 1.01 held", "O 1.42 11.79 1.01 held", "Ga -1.46 0.98 2.49 held", "Ga -1.47 10.88 2.49 held", "Ga -2.79 4.06 2.47 held", "Ga -0.13 7.80 2.47 held", "O 0.07 2.01 2.72 held", "O -2.99 9.85 2.72 held", "O -2.98 2.07 2.68 held", "O 0.05 9.79 2.68 held", "O 0.10 5.85 2.57 held", "O -3.03 6.01 2.57 held", "Ga -2.93 6.96 4.20", "Ga 0.00 4.91 4.21", "Ga 1.53 9.96 4.26", "Ga -4.46 1.90 4.26", "O -1.30 7.79 4.11", "O -1.63 4.07 4.10", "O 1.29 7.98 4.15", "O -4.22 3.89 4.14", "O -4.32 -0.03 4.15", "O -1.49 0.03 4.15", "Ga -1.45 1.04 5.70", "Ga -1.48 10.81 5.71", "Ga -2.80 4.05 5.64", "Ga -0.13 7.81 5.66", "O 0.14 1.97 5.76", "O -3.07 9.88 5.77", "O -3.03 2.06 5.70", "O 0.10 9.80 5.71", "O 0.06 5.90 5.75", "O -2.97 5.97 5.75", "Ga -2.93 6.98 7.31", "Ga 0.04 4.87 7.31", "Ga 1.50 9.99 7.30", "Ga -4.43 1.88 7.29", "O -1.33 7.84 7.24", "O -1.57 4.01 7.16", "O 1.29 7.97 7.25", "O -4.18 3.89 7.24", "O -1.48 11.80 7.31", "O -1.48 0.06 7.30", "Ga -1.52 1.10 8.85", "Ga -1.41 10.76 8.86", "Ga -2.72 3.93 8.65", "Ga -0.09 7.88 8.69", "O -0.01 2.19 8.66", "O -2.93 9.73 8.69", "O -3.08 2.05 8.68", "O 0.14 9.80 8.69", "O 0.00 5.97 8.82", "O -3.03 5.84 8.79", "O 0.67 9.96 11.74", "P 0.65 8.43 11.35", "O 1.80 8.04 10.43", "O -0.69 8.07 10.59", "C 0.59 7.71 12.99", "C 1.69 7.05 13.53", "C 1.67 6.64 14.87", "C 0.56 6.91 15.67", "C -0.56 7.54 15.12", "C -0.55 7.94 13.78", "H -1.56 6.86 11.13", "H 2.55 6.82 12.91", "H 2.53 6.10 15.28", "H 0.54 6.59 16.71", "H -1.44 7.74 15.73", "H -1.42 8.45 13.36", "O 0.56 2.03 11.14", "P 0.27 0.55 11.19", "O 1.39 -0.32 10.54", "O -1.11 0.19 10.45", "C 0.06 0.00 12.89", "C -1.12 0.33 13.57", "C -1.27 -0.01 14.91", "C -0.23 -0.66 15.58", "C 0.95 -0.98 14.91", "C 1.10 -0.65 13.56", "H -1.92 -1.20 11.07", "H -1.92 0.86 13.04", "H -2.19 0.24 15.43", "H -0.35 -0.93 16.64", "H 1.76 -1.49 15.43", "H 2.02 -0.91 13.03", "O 0.18 4.98 11.15", "P -1.28 4.68 11.39", "O -1.96 3.74 10.35", "O -2.13 6.04 11.34", "C -1.68 3.99 12.99", "C -2.94 3.39 13.17", "C -3.32 2.96 14.45", "C -2.45 3.13 15.53", "C -1.20 3.72 15.34", "C -0.81 4.15 14.07", "H -3.07 6.22 9.70", "H -3.63 3.26 12.33", "H -4.29 2.48 14.59", "H -2.75 2.79 16.53", "H -0.51 3.84 16.18", "H 0.17 4.61 13.91", "H 0.37 2.31 9.61", "H -5.60 5.56 9.76", "H -3.27 9.21 9.48"]}, "run_times": ["rev-vdW-DF2 relaxation of a molecule in VASP, with the learned potential PET-MAD-S choosing the steps, 2 runs (17 atoms): 363 to 450 s each on 32 vCPUs (AMD EPYC, Intel Xeon).", "single points of a molecule in VASP, in rev-vdW-DF2, optB88-vdW, BEEF-vdW (17 atoms): 207 s on 32 vCPUs (Intel Xeon).", "single points of a molecule in VASP, in r²SCAN+rVV10 (17 atoms): 248 s on 32 vCPUs (AMD EPYC).", "search over packings with the learned potential PET-MAD-S and D3, 21 runs (86 to 111 atoms): 487 to 1,927 s each on 32 vCPUs (AMD EPYC, Intel Xeon).", "rev-vdW-DF2 relaxation in VASP, with the learned potential PET-MAD-S choosing the steps, 12 runs (60 to 111 atoms): 485 to 1,785 s each on 32 vCPUs (AMD EPYC, Intel Xeon).", "single points in VASP, in rev-vdW-DF2, optB88-vdW, BEEF-vdW, 4 runs (60 to 111 atoms): 710 to 1,341 s each on 32 vCPUs (AMD EPYC).", "single points in VASP, in r²SCAN+rVV10, 4 runs (60 to 111 atoms): 2,019 to 4,429 s each on 32 vCPUs (AMD EPYC, Intel Xeon).", "single points in VASP, in rev-vdW-DF2, with spin, 3 runs (77 to 111 atoms): 509 to 922 s each on 32 vCPUs (AMD EPYC, Intel Xeon).", "search over packings with the learned potential PET-MAD-S and D3, 10 runs (73 to 77 atoms): 287 to 668 s each on 16 vCPUs (AMD EPYC, Intel Xeon)."]}